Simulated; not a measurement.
{"series": "Local modes of Li on a site of Zn paired with another defect, in zinc-blende ZnSe", "what_changes": "the partner, with the pair's charge", "about": "These values are gathered from the members' own records, and the series may have further members that aren't given here. A pair of members is compared in the methods that have both. The methods disagree on it if two put it in opposite orders, each by more than any stated margin, and it's otherwise too close to tell if one is within that margin. Signs are counted likewise. A percentage is null where the mean size is within the margin. Agreement between methods doesn't show that they're right.", "quantities": [{"quantity": "the harmonic wavenumber of the highest local vibrational mode of the defect's light atoms and their neighbours, in cm⁻¹", "methods_and_checks": ["Plane-wave PAW DFT in VASP, by finite displacements, in cells of 64 to 224 sites. Each method relaxes the defect itself, on one fixed lattice. A mode counts as local only outside the host's phonon bands, so a defect with none may still vibrate faster than one whose mode lies in a gap between them. Another method's value is for the mode that is highest in r²SCAN, though it may not be that method's own highest. It's r²SCAN's value times their ratio, which may be from a smaller cell or fewer k-points. A small v is a vacancy. For modes of heavier atoms, r²SCAN passed a check against 45 measured lines in semiconductors, with none in an oxide. It found no mode for one. Its harmonic values of the rest were 2.0% off on average and 9% at worst, and its changes between defects in one host were 8% off, with the right sign in 269 of the 270 that were over 3%. HSE06 was about 2% off, and PBEsol and RPBE 3 to 4% too low."], "members": [{"member": "Li_Zn–v_Se(+1)", "note": "In r²SCAN it lies 75% above the host's phonon bands. The light atom with the largest share is Li (94%), which is nearest to Se at 2.42 Å and Se at 2.42 Å. Its form may be metastable in r²SCAN.", "r²SCAN": 435.0, "HSE06": 432.0, "PBEsol": 426.0, "RPBE": 437.0}, {"member": "Li_Zn–v_Se(-1)", "note": "In r²SCAN it lies 52% above the host's phonon bands. The light atom with the largest share is Li (94%), which is nearest to Se at 2.47 Å and Se at 2.48 Å. Its form may be metastable in r²SCAN.", "r²SCAN": 377.0, "HSE06": 381.0, "PBEsol": 360.0, "RPBE": 360.0}, {"member": "Li_Zn–v_Zn(-1)", "note": "In r²SCAN it lies 68% above the host's phonon bands. The light atom with the largest share is Li (94%), which is nearest to Se at 2.44 Å and Se at 2.44 Å.", "r²SCAN": 417.0, "HSE06": 420.0, "PBEsol": 399.0}, {"member": "Li_Zn–Li_Zn(0)", "note": "In r²SCAN it lies 102% above the host's phonon bands. The light atom with the largest share is Li (95%), which is nearest to Se at 2.37 Å and Se at 2.37 Å.", "r²SCAN": 502.0, "HSE06": 513.0, "PBEsol": 483.0, "RPBE": 527.0}, {"member": "Al_Zn–Li_Zn(0)", "note": "In r²SCAN it lies 59% above the host's phonon bands. The light atom with the largest share is Li (93%), which is nearest to Se at 2.46 Å and Se at 2.46 Å.", "r²SCAN": 394.0, "HSE06": 369.0, "PBEsol": 369.0, "RPBE": 415.0}, {"member": "Cl_Se–Li_Zn(0)", "note": "In r²SCAN it lies 49% above the host's phonon bands. The light atom with the largest share is Li (94%), which is nearest to Cl at 2.45 Å and Se at 2.49 Å.", "r²SCAN": 371.0, "HSE06": 388.0, "PBEsol": 358.0, "RPBE": 383.0}, {"member": "In_Zn–Li_Zn(0)", "note": "In r²SCAN it lies 62% above the host's phonon bands. The light atom with the largest share is Li (94%), which is nearest to Se at 2.45 Å and Se at 2.46 Å.", "r²SCAN": 403.0, "HSE06": 412.0, "PBEsol": 399.0, "RPBE": 432.0}], "agreement": {"margin": 10.0, "all methods": {"on_each_member's_sign": {"agree": 7, "disagree": 0}, "on_each_pair's_order": {"agree": 15, "disagree": 2, "too_close_to_tell": 4}}, "HSE06 against r²SCAN": {"on_each_member's_sign": {"agree": 7, "disagree": 0}, "on_each_pair's_order": {"agree": 16, "disagree": 2, "too_close_to_tell": 3}, "mean_difference": 2.29, "mean_absolute_difference_as_percent_of_the_mean_size": 2.5, "mean_absolute_difference_in_changes_between_members_as_percent_of_their_mean_size": 30.1}, "PBEsol against r²SCAN": {"on_each_member's_sign": {"agree": 7, "disagree": 0}, "on_each_pair's_order": {"agree": 17, "disagree": 0, "too_close_to_tell": 4}, "mean_difference": -15.0, "mean_absolute_difference_as_percent_of_the_mean_size": 3.6, "mean_absolute_difference_in_changes_between_members_as_percent_of_their_mean_size": 16.5}, "RPBE against r²SCAN": {"on_each_member's_sign": {"agree": 6, "disagree": 0}, "on_each_pair's_order": {"agree": 12, "disagree": 0, "too_close_to_tell": 3}, "mean_difference": 12.0, "mean_absolute_difference_as_percent_of_the_mean_size": 4.3, "mean_absolute_difference_in_changes_between_members_as_percent_of_their_mean_size": 36.8}}}]}